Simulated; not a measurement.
{"material": "P-42₁m BaS₃(100) on Pm-3m Mg₃NF₃(100)", "family": "junctions of semiconductors and insulators", "design": {"substrate": "Mg3NF3", "film": "BaS3", "fit": 1}, "method": "One abrupt interface between two stoichiometric slabs in vacuum, at 0 K, with the film strained to the substrate. Indices are on the axes of each space group's standard setting. Each crystal was relaxed beforehand in r²SCAN+rVV10 in VASP. The learned potential PET-MAD ranked its faces and endings, and with D3 chose the arrangement, and but for magnetic metals and some other magnets set the film's thinning and inner displacements and each slab's far face, which DFT holds as they are. r²SCAN+rVV10 in our DFT code (PAW, 480 eV, dipole correction) relaxed up to 6 Å on each side of the interface, and the same atoms of each slab alone, for up to three pairs of endings. The values are those of the pair with the highest work of separation less the cost of its two cuts, which is the potential's less what the bare slabs gain in DFT. Band edges are those of the unstrained bulk crystals in HSE06, plus any spin–orbit shift from r²SCAN in VASP, lined up by the atoms' potentials in each slab's middle, and followed to the interface along any field there.", "check_against_measurements": {"summary": "The valence offsets were compared with published measurements on 103 pairs, whatever face was measured, and the conduction offsets on 40, many of them derived from measured gaps. They were 0.91 and 0.93 eV off (root mean square). Half of the valence offsets were within 0.38 eV, but 19 missed by over 1 eV, and the worst by 3.9 eV. Sorted afterwards, those with a face that is said to be made neutral by a partly filled plane, or with a warning of a field, did no better than predicting no change, and those with a gap of over 6 eV were about 1.2 eV off. The work and the dipole are unchecked. About a fifth of the library was added after this comparison: most of its magnets, ordered alloys and semimetals, every crystal of over 24 atoms, and those with Pr, Nd or a noble gas.", "properties": {"valence offset": {"bar": "missed, with a mean error in a change of 0.92 eV, against a bar of 0.35 and 1.76 for predicting no change", "least_change_taken_as_resolved": "0.95 eV"}, "conduction offset": {"bar": "missed, with a mean error in a change of 0.70 eV, against a bar of 0.35 and 1.42 for predicting no change", "least_change_taken_as_resolved": "0.95 eV"}}}, "warnings": ["Nothing tests how far the two crystals would react in time, or whether this interface could be grown. Other faces, endings or oxygen contents can give very different values."], "substrate": {"formula": "Mg3NF3", "space_group": "Pm-3m", "lattice_lengths_A": [4.181, 4.181, 4.181], "face": "(100)", "cells_in_the_ending": 1, "outer_planes_before_relaxing": "Mg₂NF, MgF₂ at 2.1 Å", "on_the_relaxed_bare_face": "each element's outermost atom lies at a depth of 0.0 Å for F, 0.2 Å for Mg and 0.2 Å for N", "hse06_gap_eV": 5.48, "r2scan_rvv10_gap_without_spin_orbit_coupling_eV": 4.52, "spin_orbit_coupling_included": false, "bare_ionisation_energy_eV": 6.04, "bare_electron_affinity_eV": 0.56}, "film": {"formula": "BaS3", "space_group": "P-42_1m", "lattice_lengths_A": [6.869, 6.869, 4.164], "face": "(100)", "cells_in_the_ending": 1, "outer_planes_before_relaxing": "S, BaS at 1.2 Å, S at 2.5 Å", "on_the_relaxed_bare_face": "each element's outermost atom lies at a depth of 0.0 Å for S and 1.4 Å for Ba", "note": "The lattice lengths are the unstrained crystal's, and the bare levels the strained film's.", "hse06_gap_eV": 2.45, "r2scan_rvv10_gap_without_spin_orbit_coupling_eV": 1.77, "spin_orbit_coupling_included": true, "bare_ionisation_energy_eV": 5.91, "bare_electron_affinity_eV": 3.45}, "fit": "3 cells of BaS₃(100) on 5 of Mg₃NF₃(100), with [001] along [010], in 87.4 Å² and 247 atoms; the film is strained by +1.5% and +0.4% in the plane and −1.2% along its normal", "values": {"valence_offset_eV": 0.37, "conduction_offset_eV": -2.66, "work_of_separation_J_per_m2": 0.42, "shortest_distance_across_A": 2.57, "interface_dipole_eV": 0.24, "alignment": "straddling (type I), with the lower conduction edge in BaS₃ and the higher valence edge in BaS₃"}, "standard_errors": {"work_of_separation_J_per_m2": 0.01, "valence_offset_eV": 0.25, "conduction_offset_eV": 0.25, "interface_dipole_eV": 0.11, "shortest_distance_across_A": 0.03}, "definitions": {"valence_offset_eV": "The film's valence edge less the substrate's.", "conduction_offset_eV": "The film's conduction edge less the substrate's.", "work_of_separation_J_per_m2": "The energy to part the interface into two relaxed slabs, with the film still strained.", "shortest_distance_across_A": "The shortest distance between an atom of the substrate and one of the film.", "interface_dipole_eV": "How far joining raises the film's levels against the substrate's, from where a common vacuum level puts them.", "standard_errors": "Rough allowances for tied endings, a field in a slab, charge in r²SCAN's bands or a semimetal's gap on the k-mesh. They aren't statistical, and leave out the method's own error."}, "search": ["the learned potential PET-MAD, with D3's dispersion, relaxed 32 placings of 2 pairs of endings, and has a work of separation of 0.51 J/m² for this one", "Mg₃NF₃ ends, before relaxing and in one cell of its face, in Mg₂NF, MgF₂ at 2.1 Å", "BaS₃ ends, before relaxing and in one cell of its face, in S, BaS at 1.2 Å, S at 2.5 Å"], "other_endings": ["in the same DFT with Mg₃NF₃ ending in MgF₂, Mg₂NF at 2.1 Å, which ranks 0.03 J/m² behind: valence offset −0.13 eV, conduction offset −3.16 eV, dipole +0.46 eV and work of separation 0.39 J/m², with a bare ionisation energy of 5.32 eV for Mg₃NF₃ and S–Mg nearest across (its joined cell's furthest atom, of F, moved 0.74 Å)", "another pair of endings ties with the first, in this ranking or in the potential's alone, so its values could have come first"], "bonding": "shortest distance across 2.57 Å (S–Mg, the film's atom first); contacts within 1.17 times their covalent radii and 0.7 Å of both atoms' shortest: S–Mg 4.6 per nm² at 2.57–2.84 Å, Ba–Mg 3.4 per nm² at 3.96–4.14 Å", "structure": {"cell_A": [[4.181, 0.0, 0.0], [0.0, 20.906, 0.0], [0.0, 0.0, 56.0]], "symbols": "Mg F F Mg Mg N F Mg F F Mg Mg N F Mg F F Mg Mg N F Mg F F Mg Mg N F Mg F F Mg Mg N F Mg F F Mg Mg N F Mg F F Mg Mg N F Mg F F Mg Mg N F Mg F F Mg Mg N F Mg F F Mg Mg N F Mg F F Mg Mg N F Mg F F Mg Mg N F Mg F F Mg Mg N F Mg F F Mg Mg N F Mg F F Mg Mg N F Mg F F Mg Mg N F Mg F F Mg Mg N F Mg F F Mg Mg N F Mg F F Mg Mg N F Mg F F Mg Mg N F Mg F F Mg Mg N F Mg F F Mg Mg N F Mg F F Mg Mg N F Mg F F Mg Mg N F Mg F F Mg Mg N F S Ba S S S Ba S S S Ba S S S Ba S S S Ba S S S Ba S S S Ba S S S Ba S S S Ba S S S Ba S S S Ba S S S Ba S S S Ba S S S Ba S S S Ba S S S Ba S S S Ba S S S Ba S S", "substrate_atoms": 175, "positions_from_the_learned_potential_A": [[2.09, 2.09, 7.64], [2.08, 20.9, 7.57], [4.18, 2.09, 7.57], [4.18, 2.09, 9.66], [2.09, 20.9, 9.66], [2.09, 2.09, 9.69], [4.18, 20.9, 9.7], [2.09, 2.09, 11.78], [2.09, 20.91, 11.78], [4.18, 2.09, 11.78], [0.0, 2.09, 13.88], [2.09, 0.0, 13.88], [2.09, 2.09, 13.88], [0.0, 0.0, 13.88], [2.09, 2.09, 15.97], [2.09, 0.0, 15.97], [0.0, 2.09, 15.97], [0.0, 2.09, 18.06], [2.09, 0.0, 18.06], [2.09, 2.09, 18.06], [0.0, 0.0, 18.06], [2.09, 2.09, 20.15], [2.09, 0.0, 20.15], [0.0, 2.09, 20.15], [0.01, 2.09, 22.25], [2.09, 0.0, 22.25], [2.1, 2.09, 22.24], [0.0, 0.01, 22.23], [2.1, 2.07, 24.36], [2.09, 0.03, 24.36], [0.01, 2.04, 24.36], [0.02, 2.1, 26.43], [2.1, 20.88, 26.55], [2.11, 2.1, 26.55], [0.01, 0.04, 26.59], [2.09, 6.27, 7.64], [2.08, 4.18, 7.57], [4.18, 6.27, 7.57], [4.18, 6.27, 9.66], [2.09, 4.18, 9.66], [2.09, 6.27, 9.69], [4.18, 4.18, 9.7], [2.09, 6.27, 11.78], [2.09, 4.18, 11.78], [4.18, 6.27, 11.78], [0.0, 6.27, 13.88], [2.09, 4.18, 13.88], [2.09, 6.27, 13.88], [0.0, 4.18, 13.88], [2.09, 6.27, 15.97], [2.09, 4.18, 15.97], [0.0, 6.27, 15.97], [0.0, 6.27, 18.06], [2.09, 4.18, 18.06], [2.09, 6.27, 18.06], [0.0, 4.18, 18.06], [2.09, 6.27, 20.15], [2.09, 4.18, 20.15], [0.0, 6.27, 20.15], [0.01, 6.28, 22.27], [2.1, 4.18, 22.26], [2.1, 6.27, 22.23], [0.01, 4.17, 22.24], [2.11, 6.29, 24.34], [2.11, 4.14, 24.32], [0.02, 6.31, 24.29], [0.03, 6.23, 26.65], [2.13, 4.22, 26.39], [2.12, 6.28, 26.4], [0.03, 4.13, 26.23], [2.09, 10.45, 7.64], [2.08, 8.36, 7.57], [4.18, 10.45, 7.57], [4.18, 10.45, 9.66], [2.09, 8.36, 9.66], [2.09, 10.45, 9.69], [4.18, 8.36, 9.7], [2.09, 10.45, 11.78], [2.09, 8.36, 11.78], [4.18, 10.45, 11.78], [0.0, 10.45, 13.88], [2.09, 8.36, 13.88], [2.09, 10.45, 13.88], [0.0, 8.36, 13.88], [2.09, 10.45, 15.97], [2.09, 8.36, 15.97], [0.0, 10.45, 15.97], [0.0, 10.45, 18.06], [2.09, 8.36, 18.06], [2.09, 10.45, 18.06], [0.0, 8.36, 18.06], [2.09, 10.45, 20.15], [2.09, 8.36, 20.15], [0.0, 10.45, 20.15], [4.18, 10.45, 22.28], [2.09, 8.37, 22.26], [2.09, 10.46, 22.25], [0.0, 8.37, 22.23], [2.09, 10.48, 24.38], [2.09, 8.39, 24.34], [0.0, 10.43, 24.37], [0.0, 10.5, 26.56], [2.1, 8.34, 26.43], [2.1, 10.43, 26.49], [0.01, 8.37, 26.83], [2.09, 14.63, 7.64], [2.08, 12.54, 7.57], [4.18, 14.63, 7.57], [4.18, 14.63, 9.66], [2.09, 12.54, 9.66], [2.09, 14.63, 9.69], [4.18, 12.54, 9.7], [2.09, 14.63, 11.78], [2.09, 12.54, 11.78], [4.18, 14.63, 11.78], [0.0, 14.63, 13.88], [2.09, 12.54, 13.88], [2.09, 14.63, 13.88], [0.0, 12.54, 13.88], [2.09, 14.63, 15.97], [2.09, 12.54, 15.97], [0.0, 14.63, 15.97], [0.0, 14.63, 18.06], [2.09, 12.54, 18.06], [2.09, 14.63, 18.06], [0.0, 12.54, 18.06], [2.09, 14.63, 20.15], [2.09, 12.54, 20.15], [0.0, 14.63, 20.15], [4.18, 14.64, 22.26], [2.09, 12.54, 22.26], [2.09, 14.63, 22.24], [4.18, 12.55, 22.25], [2.07, 14.59, 24.35], [2.06, 12.54, 24.33], [4.16, 14.67, 24.33], [4.15, 14.63, 26.46], [2.04, 12.56, 26.6], [2.06, 14.66, 26.47], [4.12, 12.59, 26.25], [2.09, 18.81, 7.64], [2.08, 16.72, 7.57], [4.18, 18.81, 7.57], [4.18, 18.81, 9.66], [2.09, 16.72, 9.66], [2.09, 18.81, 9.69], [4.18, 16.72, 9.7], [2.09, 18.81, 11.78], [2.09, 16.72, 11.78], [4.18, 18.81, 11.78], [0.0, 18.82, 13.88], [2.09, 16.72, 13.88], [2.09, 18.82, 13.88], [0.0, 16.72, 13.88], [2.09, 18.82, 15.97], [2.09, 16.72, 15.97], [0.0, 18.82, 15.97], [0.0, 18.82, 18.06], [2.09, 16.72, 18.06], [2.09, 18.82, 18.06], [0.0, 16.72, 18.06], [2.09, 18.82, 20.15], [2.09, 16.72, 20.15], [0.0, 18.82, 20.15], [0.0, 18.81, 22.26], [2.09, 16.72, 22.25], [2.09, 18.82, 22.24], [4.18, 16.73, 22.23], [2.09, 18.85, 24.34], [2.08, 16.71, 24.31], [0.0, 18.83, 24.31], [0.0, 18.82, 26.57], [2.07, 16.74, 26.34], [2.1, 18.8, 26.39], [4.16, 16.71, 26.58], [0.51, 8.27, 48.43], [2.52, 6.35, 46.96], [1.62, 9.59, 47.31], [0.5, 3.94, 46.1], [0.36, 7.56, 44.92], [2.51, 9.8, 43.78], [3.41, 6.29, 43.71], [0.36, 5.01, 42.54], [0.55, 8.49, 41.56], [2.56, 6.29, 40.35], [1.66, 9.77, 40.35], [0.55, 4.08, 39.15], [0.36, 7.57, 38.16], [2.54, 9.78, 36.95], [3.43, 6.29, 36.96], [0.36, 5.01, 35.75], [0.55, 8.49, 34.77], [2.54, 6.27, 33.57], [1.71, 9.75, 33.6], [0.49, 4.04, 32.34], [0.38, 7.51, 31.36], [2.67, 9.8, 30.32], [3.33, 6.29, 30.19], [0.21, 4.96, 29.0], [0.51, 1.3, 48.43], [2.52, 20.29, 46.96], [1.62, 2.62, 47.31], [0.5, 17.88, 46.1], [0.36, 0.59, 44.92], [2.51, 2.83, 43.78], [3.41, 20.23, 43.71], [0.36, 18.95, 42.54], [0.55, 1.53, 41.56], [2.56, 20.23, 40.35], [1.66, 2.8, 40.35], [0.55, 18.02, 39.15], [0.36, 0.61, 38.16], [2.54, 2.81, 36.95], [3.43, 20.23, 36.96], [0.36, 18.95, 35.75], [0.55, 1.53, 34.77], [2.56, 20.25, 33.57], [1.65, 2.8, 33.55], [0.56, 17.99, 32.38], [0.28, 0.56, 31.28], [2.41, 2.81, 30.24], [3.34, 20.13, 30.11], [0.43, 18.84, 29.09], [0.51, 15.24, 48.43], [2.52, 13.32, 46.96], [1.62, 16.56, 47.31], [0.5, 10.91, 46.1], [0.36, 14.53, 44.92], [2.51, 16.77, 43.78], [3.41, 13.26, 43.71], [0.36, 11.98, 42.54], [0.55, 15.46, 41.56], [2.56, 13.26, 40.35], [1.66, 16.74, 40.35], [0.55, 11.05, 39.15], [0.36, 14.54, 38.16], [2.54, 16.75, 36.95], [3.43, 13.26, 36.96], [0.36, 11.98, 35.75], [0.55, 15.46, 34.77], [2.6, 13.26, 33.57], [1.69, 16.73, 33.59], [0.61, 11.04, 32.37], [0.47, 14.41, 31.23], [2.57, 16.74, 30.34], [3.61, 13.1, 29.96], [0.68, 11.75, 28.94]], "relaxed_positions_A": [[2.09, 2.09, 7.64], [2.08, 20.9, 7.57], [4.18, 2.09, 7.57], [4.18, 2.09, 9.66], [2.09, 20.9, 9.66], [2.09, 2.09, 9.69], [4.18, 20.9, 9.7], [2.09, 2.09, 11.78], [2.09, 20.91, 11.78], [4.18, 2.09, 11.78], [0.0, 2.09, 13.88], [2.09, 0.0, 13.88], [2.09, 2.09, 13.88], [0.0, 0.0, 13.88], [2.09, 2.09, 15.97], [2.09, 0.0, 15.97], [0.0, 2.09, 15.97], [0.0, 2.09, 18.06], [2.09, 0.0, 18.06], [2.09, 2.09, 18.06], [0.0, 0.0, 18.06], [2.09, 2.09, 20.15], [2.09, 0.0, 20.15], [0.0, 2.09, 20.15], [0.0, 2.09, 22.25], [2.09, 0.0, 22.24], [2.09, 2.09, 22.26], [-0.0, 0.01, 22.25], [2.1, 2.07, 24.36], [2.09, 0.04, 24.4], [0.01, 2.04, 24.4], [0.01, 2.1, 26.45], [2.09, 20.87, 26.54], [2.1, 2.11, 26.6], [-0.0, 0.04, 26.58], [2.09, 6.27, 7.64], [2.08, 4.18, 7.57], [4.18, 6.27, 7.57], [4.18, 6.27, 9.66], [2.09, 4.18, 9.66], [2.09, 6.27, 9.69], [4.18, 4.18, 9.7], [2.09, 6.27, 11.78], [2.09, 4.18, 11.78], [4.18, 6.27, 11.78], [0.0, 6.27, 13.88], [2.09, 4.18, 13.88], [2.09, 6.27, 13.88], [0.0, 4.18, 13.88], [2.09, 6.27, 15.97], [2.09, 4.18, 15.97], [0.0, 6.27, 15.97], [0.0, 6.27, 18.06], [2.09, 4.18, 18.06], [2.09, 6.27, 18.06], [0.0, 4.18, 18.06], [2.09, 6.27, 20.15], [2.09, 4.18, 20.15], [0.0, 6.27, 20.15], [0.0, 6.28, 22.26], [2.09, 4.18, 22.25], [2.09, 6.27, 22.24], [0.0, 4.17, 22.26], [2.1, 6.29, 24.34], [2.1, 4.13, 24.34], [0.01, 6.31, 24.31], [0.02, 6.24, 26.6], [2.12, 4.22, 26.39], [2.11, 6.29, 26.4], [0.02, 4.13, 26.25], [2.09, 10.45, 7.64], [2.08, 8.36, 7.57], [4.18, 10.45, 7.57], [4.18, 10.45, 9.66], [2.09, 8.36, 9.66], [2.09, 10.45, 9.69], [4.18, 8.36, 9.7], [2.09, 10.45, 11.78], [2.09, 8.36, 11.78], [4.18, 10.45, 11.78], [0.0, 10.45, 13.88], [2.09, 8.36, 13.88], [2.09, 10.45, 13.88], [0.0, 8.36, 13.88], [2.09, 10.45, 15.97], [2.09, 8.36, 15.97], [0.0, 10.45, 15.97], [0.0, 10.45, 18.06], [2.09, 8.36, 18.06], [2.09, 10.45, 18.06], [0.0, 8.36, 18.06], [2.09, 10.45, 20.15], [2.09, 8.36, 20.15], [0.0, 10.45, 20.15], [4.18, 10.45, 22.26], [2.09, 8.37, 22.25], [2.09, 10.46, 22.26], [-0.0, 8.37, 22.24], [2.08, 10.47, 24.37], [2.09, 8.4, 24.36], [-0.01, 10.42, 24.4], [-0.01, 10.5, 26.53], [2.09, 8.34, 26.43], [2.08, 10.43, 26.53], [-0.0, 8.38, 26.82], [2.09, 14.63, 7.64], [2.08, 12.54, 7.57], [4.18, 14.63, 7.57], [4.18, 14.63, 9.66], [2.09, 12.54, 9.66], [2.09, 14.63, 9.69], [4.18, 12.54, 9.7], [2.09, 14.63, 11.78], [2.09, 12.54, 11.78], [4.18, 14.63, 11.78], [0.0, 14.63, 13.88], [2.09, 12.54, 13.88], [2.09, 14.63, 13.88], [0.0, 12.54, 13.88], [2.09, 14.63, 15.97], [2.09, 12.54, 15.97], [0.0, 14.63, 15.97], [0.0, 14.63, 18.06], [2.09, 12.54, 18.06], [2.09, 14.63, 18.06], [0.0, 12.54, 18.06], [2.09, 14.63, 20.15], [2.09, 12.54, 20.15], [0.0, 14.63, 20.15], [4.17, 14.64, 22.24], [2.08, 12.54, 22.25], [2.08, 14.63, 22.24], [4.17, 12.54, 22.26], [2.07, 14.6, 24.34], [2.06, 12.54, 24.36], [4.16, 14.67, 24.34], [4.15, 14.63, 26.44], [2.04, 12.57, 26.56], [2.06, 14.66, 26.47], [4.12, 12.58, 26.24], [2.09, 18.81, 7.64], [2.08, 16.72, 7.57], [4.18, 18.81, 7.57], [4.18, 18.81, 9.66], [2.09, 16.72, 9.66], [2.09, 18.81, 9.69], [4.18, 16.72, 9.7], [2.09, 18.81, 11.78], [2.09, 16.72, 11.78], [4.18, 18.81, 11.78], [0.0, 18.82, 13.88], [2.09, 16.72, 13.88], [2.09, 18.82, 13.88], [0.0, 16.72, 13.88], [2.09, 18.82, 15.97], [2.09, 16.72, 15.97], [0.0, 18.82, 15.97], [0.0, 18.82, 18.06], [2.09, 16.72, 18.06], [2.09, 18.82, 18.06], [0.0, 16.72, 18.06], [2.09, 18.82, 20.15], [2.09, 16.72, 20.15], [0.0, 18.82, 20.15], [-0.0, 18.82, 22.25], [2.09, 16.72, 22.24], [2.09, 18.82, 22.24], [4.18, 16.73, 22.24], [2.08, 18.84, 24.34], [2.08, 16.71, 24.31], [-0.0, 18.83, 24.33], [-0.01, 18.82, 26.54], [2.06, 16.73, 26.34], [2.09, 18.79, 26.4], [4.16, 16.71, 26.6], [0.53, 8.26, 48.42], [2.54, 6.34, 46.95], [1.64, 9.57, 47.3], [0.52, 3.93, 46.08], [0.38, 7.54, 44.9], [2.53, 9.79, 43.76], [3.43, 6.28, 43.7], [0.38, 5.0, 42.53], [0.58, 8.48, 41.54], [2.58, 6.28, 40.34], [1.68, 9.76, 40.34], [0.57, 4.07, 39.13], [0.38, 7.56, 38.15], [2.56, 9.76, 36.94], [3.45, 6.28, 36.95], [0.38, 5.0, 35.74], [0.58, 8.48, 34.75], [2.57, 6.25, 33.51], [1.73, 9.72, 33.56], [0.53, 4.0, 32.3], [0.39, 7.52, 31.33], [2.67, 9.79, 30.2], [3.33, 6.27, 30.2], [0.21, 4.95, 29.01], [0.53, 1.29, 48.42], [2.54, 20.27, 46.95], [1.64, 2.61, 47.3], [0.52, 17.87, 46.08], [0.38, 0.58, 44.9], [2.53, 2.82, 43.76], [3.43, 20.22, 43.7], [0.38, 18.94, 42.53], [0.58, 1.51, 41.54], [2.58, 20.22, 40.34], [1.68, 2.79, 40.34], [0.57, 18.01, 39.13], [0.38, 0.59, 38.15], [2.56, 2.79, 36.94], [3.45, 20.22, 36.95], [0.38, 18.94, 35.74], [0.58, 1.51, 34.75], [2.57, 20.23, 33.52], [1.68, 2.77, 33.53], [0.59, 17.96, 32.34], [0.29, 0.56, 31.31], [2.41, 2.75, 30.14], [3.37, 20.11, 30.17], [0.49, 18.9, 29.06], [0.53, 15.22, 48.42], [2.54, 13.3, 46.95], [1.64, 16.54, 47.3], [0.52, 10.9, 46.08], [0.38, 14.51, 44.9], [2.53, 16.76, 43.76], [3.43, 13.25, 43.7], [0.38, 11.97, 42.53], [0.58, 15.45, 41.54], [2.58, 13.25, 40.34], [1.68, 16.73, 40.34], [0.57, 11.04, 39.13], [0.38, 14.53, 38.15], [2.56, 16.73, 36.94], [3.45, 13.25, 36.95], [0.38, 11.97, 35.74], [0.58, 15.45, 34.75], [2.62, 13.24, 33.5], [1.71, 16.71, 33.57], [0.64, 10.99, 32.32], [0.48, 14.44, 31.26], [2.6, 16.75, 30.26], [3.61, 13.12, 30.02], [0.68, 11.8, 28.94]], "largest_force_eV_per_A": 0.06}, "run_times": ["structure search with the learned potential PET-MAD and D3 (247 atoms): 454 s on 16 vCPUs (AMD EPYC).", "r²SCAN+rVV10 potentials and edges of a bulk crystal in our DFT code, 2 runs (7 to 8 atoms): 10 to 17 s each on 16 vCPUs (Intel Xeon).", "HSE06 band edges of a bulk crystal in our DFT code, 2 runs (7 to 8 atoms): 4 to 15 s each on 16 vCPUs (Intel Xeon).", "r²SCAN+rVV10 relaxation of a slab in our DFT code, 5 runs (72 to 247 atoms): 74 to 1,614 s each on 16 vCPUs (AMD EPYC).", "r²SCAN+rVV10 single point of a slab in our DFT code, 5 runs (72 to 247 atoms): 66 to 1,686 s each on 16 vCPUs (AMD EPYC, Intel Xeon)."]}